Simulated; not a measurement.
{"series": "Adsorption of the fluoromethanes on GaN(0001), with NH₂ on three in four of the top Ga atoms and NH₃ on the rest", "what_changes": "the number of F", "about": "These values are gathered from the members' own records, and the series may have further members that aren't given here. A pair of members is compared in the methods that have both. The methods disagree on it if two put it in opposite orders, each by more than any stated margin, and it's otherwise too close to tell if one is within that margin. Signs are counted likewise. A percentage is null where the mean size is within the margin. Agreement between methods doesn't show that they're right.", "quantities": [{"quantity": "adsorption energy, in eV", "methods_and_checks": ["Plane-wave PAW DFT, with one adsorbate in a periodic slab's cell. A learned potential proposed the poses, r²SCAN+rVV10 relaxed the best, and the other functionals took its lowest structure, which they relaxed again on metals and left as it was elsewhere, so another form may be lower in them. Each value is for the lowest structure found in which the adsorbate stays whole, counted from the clean slab and the free adsorbate, and is negative for binding. A member that reacted in every start, or in effect in its lowest structure, is missing. Reactions weren't searched for and no barrier was calculated, so a member with no remark on a lower product may be only metastable too. Members can also differ in their cell, as each one's coverage shows, and unlike surfaces in their slab's thickness and in how fully they're ended."], "members": [{"member": "CH4", "note": "1.0 per nm²; no bond to the surface; its class is unchecked against measurements", "r²SCAN+rVV10": -0.14, "rev-vdW-DF2": -0.12, "RPBE-D3": -0.15, "HSE06-D3": -0.15, "ωB97M-V": -0.15}, {"member": "CHF3", "note": "1.0 per nm²; no bond to the surface; its class is unchecked against measurements", "r²SCAN+rVV10": -0.26, "rev-vdW-DF2": -0.2, "RPBE-D3": -0.21, "HSE06-D3": -0.21, "ωB97M-V": -0.26}, {"member": "CF4", "note": "1.0 per nm²; no bond to the surface; its class is unchecked against measurements", "r²SCAN+rVV10": -0.22, "rev-vdW-DF2": -0.15, "RPBE-D3": -0.12, "HSE06-D3": -0.14, "ωB97M-V": -0.21}], "agreement": {"margin": 0.05, "all methods": {"on_each_member's_sign": {"agree": 3, "disagree": 0}, "on_each_pair's_order": {"agree": 1, "disagree": 0, "too_close_to_tell": 2}}, "rev-vdW-DF2 against r²SCAN+rVV10": {"on_each_member's_sign": {"agree": 3, "disagree": 0}, "on_each_pair's_order": {"agree": 1, "disagree": 0, "too_close_to_tell": 2}, "mean_difference": 0.05, "mean_absolute_difference_as_percent_of_the_mean_size": 24.2, "mean_absolute_difference_in_changes_between_members_as_percent_of_their_mean_size": 41.7}, "RPBE-D3 against r²SCAN+rVV10": {"on_each_member's_sign": {"agree": 3, "disagree": 0}, "on_each_pair's_order": {"agree": 1, "disagree": 0, "too_close_to_tell": 2}, "mean_difference": 0.0467, "mean_absolute_difference_as_percent_of_the_mean_size": 25.8, "mean_absolute_difference_in_changes_between_members_as_percent_of_their_mean_size": 91.7}, "HSE06-D3 against r²SCAN+rVV10": {"on_each_member's_sign": {"agree": 3, "disagree": 0}, "on_each_pair's_order": {"agree": 1, "disagree": 0, "too_close_to_tell": 2}, "mean_difference": 0.04, "mean_absolute_difference_as_percent_of_the_mean_size": 22.6, "mean_absolute_difference_in_changes_between_members_as_percent_of_their_mean_size": 75.0}, "ωB97M-V against r²SCAN+rVV10": {"on_each_member's_sign": {"agree": 3, "disagree": 0}, "on_each_pair's_order": {"agree": 2, "disagree": 0, "too_close_to_tell": 1}, "mean_difference": 0.0, "mean_absolute_difference_as_percent_of_the_mean_size": 3.2, "mean_absolute_difference_in_changes_between_members_as_percent_of_their_mean_size": 16.7}}}]}